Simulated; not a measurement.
{"series": "Adsorption of NbCl5 on bare oxides", "what_changes": "the oxide", "about": "These values are gathered from the members' own records, and the series may have further members that aren't given here. A pair of members is compared in the methods that have both. The methods disagree on it if two put it in opposite orders, each by more than any stated margin, and it's otherwise too close to tell if one is within that margin. Signs are counted likewise. A percentage is null where the mean size is within the margin. Agreement between methods doesn't show that they're right.", "quantities": [{"quantity": "adsorption energy, in eV", "methods_and_checks": ["Plane-wave PAW DFT, with one adsorbate in a periodic slab's cell. A learned potential proposed the poses, r²SCAN+rVV10 relaxed the best, and the other functionals took its lowest structure, which they relaxed again on metals and left as it was elsewhere, so another form may be lower in them. Each value is for the lowest structure found in which the adsorbate stays whole, counted from the clean slab and the free adsorbate, and is negative for binding. A member that reacted in every start, or in effect in its lowest structure, is missing. Reactions weren't searched for and no barrier was calculated, so a member with no remark on a lower product may be only metastable too. Members can also differ in their cell, as each one's coverage shows, and unlike surfaces in their slab's thickness and in how fully they're ended."], "members": [{"member": "bare α-Al₂O₃(0001)", "note": "0.7 per nm²; Nb bonded to the surface's O at 2.13 Å; the search also met a lower product of a reaction, at -4.01 eV in r²SCAN+rVV10; its class is unchecked against measurements", "r²SCAN+rVV10": -3.01, "rev-vdW-DF2": -2.72, "RPBE-D3": -2.59, "HSE06-D3": -3.29, "ωB97M-V": -3.13}, {"member": "bare anatase TiO₂(101)", "note": "0.9 per nm²; Nb bonded to the surface's O at 1.88 Å; the search also met a lower product of a reaction, at -2.51 eV in r²SCAN+rVV10; its class is unchecked against measurements", "r²SCAN+rVV10": -2.04, "rev-vdW-DF2": -1.64, "RPBE-D3": -1.56, "HSE06-D3": -2.34, "ωB97M-V": -2.16}, {"member": "bare monoclinic ZrO₂(-111)", "note": "0.8 per nm²; Nb bonded to the surface's O at 1.86 Å; its class is unchecked against measurements", "r²SCAN+rVV10": -3.36, "rev-vdW-DF2": -2.87, "RPBE-D3": -2.76, "HSE06-D3": -3.71, "ωB97M-V": -3.63}, {"member": "bare monoclinic HfO₂(-111)", "note": "0.8 per nm²; Nb bonded to the surface's O at 1.86 Å; the search also met a lower product of a reaction, at -3.68 eV in r²SCAN+rVV10; its class is unchecked against measurements", "r²SCAN+rVV10": -3.42, "rev-vdW-DF2": -2.89, "RPBE-D3": -2.72, "HSE06-D3": -3.7, "ωB97M-V": -3.67}], "agreement": {"margin": 0.05, "all methods": {"on_each_member's_sign": {"agree": 4, "disagree": 0}, "on_each_pair's_order": {"agree": 5, "disagree": 0, "too_close_to_tell": 1}}, "rev-vdW-DF2 against r²SCAN+rVV10": {"on_each_member's_sign": {"agree": 4, "disagree": 0}, "on_each_pair's_order": {"agree": 5, "disagree": 0, "too_close_to_tell": 1}, "mean_difference": 0.427, "mean_absolute_difference_as_percent_of_the_mean_size": 14.5, "mean_absolute_difference_in_changes_between_members_as_percent_of_their_mean_size": 18.0}, "RPBE-D3 against r²SCAN+rVV10": {"on_each_member's_sign": {"agree": 4, "disagree": 0}, "on_each_pair's_order": {"agree": 5, "disagree": 0, "too_close_to_tell": 1}, "mean_difference": 0.55, "mean_absolute_difference_as_percent_of_the_mean_size": 18.6, "mean_absolute_difference_in_changes_between_members_as_percent_of_their_mean_size": 21.4}, "HSE06-D3 against r²SCAN+rVV10": {"on_each_member's_sign": {"agree": 4, "disagree": 0}, "on_each_pair's_order": {"agree": 5, "disagree": 0, "too_close_to_tell": 1}, "mean_difference": -0.303, "mean_absolute_difference_as_percent_of_the_mean_size": 10.2, "mean_absolute_difference_in_changes_between_members_as_percent_of_their_mean_size": 5.1}, "ωB97M-V against r²SCAN+rVV10": {"on_each_member's_sign": {"agree": 4, "disagree": 0}, "on_each_pair's_order": {"agree": 5, "disagree": 0, "too_close_to_tell": 1}, "mean_difference": -0.19, "mean_absolute_difference_as_percent_of_the_mean_size": 6.4, "mean_absolute_difference_in_changes_between_members_as_percent_of_their_mean_size": 12.9}}}]}